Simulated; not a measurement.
{"formula": "CoTaSe4", "space_group": "Pmn2_1", "property": "plasma frequency and Fermi velocity", "method": {"name": "r²SCAN+rVV10", "program": "The DFT code and BoltzTraP2 26.3.1", "known_error": "In our tests on 28 metals, its plasma frequencies missed the measured ones by 13% in the median and were mostly too high, most of all in the magnets Fe and FeSn, at 1.7 and 2.6 times the measured."}, "notes": ["BoltzTraP2 interpolated the bands from 3608 irreducible k-points. The sums over the Fermi surface are at 300 K, without spin–orbit coupling. The plasma frequency is Drude's, unscreened. All electrons are taken to have one mean free path λ, which isn't calculated. Correlations that make electrons heavier are left out."], "caution": "Some of these results are doubtful; see the notes after them.", "values": {"plasma_frequency_eV": 0.49, "rms_fermi_velocity_1e5_m_per_s": 1.52, "resistivity_times_mean_free_path_1e-16_ohm_m2": 351, "lowest_plasma_frequency_eV": 0.18, "highest_plasma_frequency_eV": 0.75, "resistivity_times_mean_free_path_along_best_axis_1e-16_ohm_m2": 161, "resistivity_times_mean_free_path_along_worst_axis_1e-16_ohm_m2": null}, "structure": {"cell": {"a": 3.489, "b": 11.706, "c": 12.28}, "sites": [["Co", "2a", 0, 0.0311, 0], ["Co", "2a", 0, 0.2359, 0.4927], ["Ta", "2a", 0, 0.5552, -0.006], ["Ta", "2a", 0, 0.7597, 0.4994], ["Se", "2a", 0, 0.0587, 0.4007], ["Se", "2a", 0, 0.1774, 0.8611], ["Se", "2a", 0, 0.3543, 0.113], ["Se", "2a", 0, 0.3819, 0.632], ["Se", "2a", 0, 0.5588, 0.3818], ["Se", "2a", 0, 0.7097, 0.8627], ["Se", "2a", 0, 0.8539, 0.0917], ["Se", "2a", 0, 0.9149, 0.6303]], "relaxed_in": "r²SCAN+rVV10", "starting_structure": "a guess, made by putting other elements into a known structure and scaling its cell"}, "ground_state": {"method": "r²SCAN+rVV10", "program": "dft", "energy_above_hull_meV_per_atom": 0, "magnetic_order": "none"}, "notes_on_the_results": {"notes": ["The plasma frequency is 0.75 eV along a, 0.35 along b and 0.18 along c, with a root mean square of 0.49. On their own k-mesh, these sums have 0.083 states per eV and atom at the Fermi level.", "The resistivity times λ is 161 × 10⁻¹⁶ Ω m² along a, 583 along b and 1600 along c, with a harmonic mean of 351. A product of over 999 isn't given as a value, since it is only rough, and the k-mesh's noise can make it far too low.", "A plasma frequency under 0.2 eV may be mostly the k-mesh's noise.", "In this method it has few carriers, whose number rests on a slight overlap of the bands, so these figures are only rough.", "The remaining notes are on the crystal's structure and ground state.", "The ground state's bands, in r²SCAN+rVV10, touch or overlap only slightly, and that functional can close a real gap."]}, "run_times": {"this_property": ["r²SCAN+rVV10 single point with band energies, 16 runs (24 atoms, 108 k-points): from 25 s (bands at 40 k-points) to 12 min (bands at 684 k-points) on 16 vCPUs, summing to 1.7 h.", "BoltzTraP2, band interpolation and Boltzmann transport, 5 runs (24 atoms, 9 bands): from 2 s (40 irreducible k-points) to 13 s (1,368 irreducible k-points) on 4 vCPUs, summing to 28 s.", "BoltzTraP2, band interpolation and Boltzmann transport (24 atoms, 9 bands, 3,608 irreducible k-points): 38 s on 32 vCPUs (AMD EPYC).", "Together these used 27 vCPU-hours."]}}